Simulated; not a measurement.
{"material": "Pm-3m Ca₃SnO(100) on Pnnm OsSb₂(101)", "family": "junctions of semiconductors and insulators", "design": {"substrate": "OsSb2", "film": "Ca3SnO", "fit": 1}, "method": "One abrupt interface between two stoichiometric slabs in vacuum, at 0 K, with the film strained to the substrate. Indices are on the axes of each space group's standard setting. Each crystal was relaxed beforehand in r²SCAN+rVV10 in VASP. The learned potential PET-MAD ranked its faces and endings, and with D3 chose the arrangement, and but for magnetic metals and some other magnets set the film's thinning and inner displacements and each slab's far face, which DFT holds as they are. r²SCAN+rVV10 in our DFT code (PAW, 480 eV, dipole correction) relaxed up to 6 Å on each side of the interface, and the same atoms of each slab alone, for up to three pairs of endings. The values are those of the pair with the highest work of separation less the cost of its two cuts, which is the potential's less what the bare slabs gain in DFT. Band edges are those of the unstrained bulk crystals in HSE06, plus any spin–orbit shift from r²SCAN in VASP, lined up by the atoms' potentials in each slab's middle, and followed to the interface along any field there.", "check_against_measurements": {"summary": "The valence offsets were compared with published measurements on 103 pairs, whatever face was measured, and the conduction offsets on 40, many of them derived from measured gaps. They were 0.91 and 0.93 eV off (root mean square). Half of the valence offsets were within 0.38 eV, but 19 missed by over 1 eV, and the worst by 3.9 eV. Sorted afterwards, those with a face that is said to be made neutral by a partly filled plane, or with a warning of a field, did no better than predicting no change, and those with a gap of over 6 eV were about 1.2 eV off. The work and the dipole are unchecked. About a fifth of the library was added after this comparison: most of its magnets, ordered alloys and semimetals, every crystal of over 24 atoms, and those with Pr, Nd or a noble gas.", "properties": {"valence offset": {"bar": "missed, with a mean error in a change of 0.92 eV, against a bar of 0.35 and 1.76 for predicting no change", "least_change_taken_as_resolved": "0.95 eV"}, "conduction offset": {"bar": "missed, with a mean error in a change of 0.70 eV, against a bar of 0.35 and 1.42 for predicting no change", "least_change_taken_as_resolved": "0.95 eV"}}}, "warnings": ["Nothing tests how far the two crystals would react in time, or whether this interface could be grown. Other faces, endings or oxygen contents can give very different values."], "caution": "Some of these results are doubtful; see the notes after them.", "substrate": {"formula": "OsSb2", "space_group": "Pnnm", "lattice_lengths_A": [5.95, 6.703, 3.226], "face": "(101)", "cells_in_the_ending": 1, "outer_planes_before_relaxing": "Sb₂, Os₂ at 0.5 Å, Sb₂ at 1.0 Å, Sb₂ at 2.8 Å", "on_the_relaxed_bare_face": "each element's outermost atom lies at a depth of 0.0 Å for Sb and 0.7 Å for Os", "hse06_gap_eV": 0.88, "r2scan_rvv10_gap_without_spin_orbit_coupling_eV": 0.51, "spin_orbit_coupling_included": true, "bare_ionisation_energy_eV": 5.08, "bare_electron_affinity_eV": 4.19}, "film": {"formula": "Ca3SnO", "space_group": "Pm-3m", "lattice_lengths_A": [4.809, 4.809, 4.809], "face": "(100)", "cells_in_the_ending": 2, "outer_planes_before_relaxing": "Ca₂O, Ca₂Sn₂ at 2.4 Å", "on_the_relaxed_bare_face": "each element's outermost atom lies at a depth of 0.0 Å for O, 0.0 Å for Ca and 2.2 Å for Sn", "note": "The lattice lengths are the unstrained crystal's, and the bare levels the strained film's.", "hse06_gap_eV": 0.24, "r2scan_rvv10_gap_without_spin_orbit_coupling_eV": 0.12, "spin_orbit_coupling_included": true, "bare_ionisation_energy_eV": 1.45, "bare_electron_affinity_eV": 1.21}, "fit": "4 cells of Ca₃SnO(100) on 2 of OsSb₂(101), with [001] along [1-1-1], in 90.7 Å² and 196 atoms; the film is strained by −0.5% and −1.4% in the plane and +0.8% along its normal", "values": {"valence_offset_eV": 0.83, "conduction_offset_eV": 0.19, "work_of_separation_J_per_m2": 1.2, "shortest_distance_across_A": 2.15, "interface_dipole_eV": -2.79, "alignment": "staggered (type II), with the lower conduction edge in OsSb₂ and the higher valence edge in Ca₃SnO"}, "standard_errors": {"valence_offset_eV": 0.2, "conduction_offset_eV": 0.2, "interface_dipole_eV": 0.2}, "definitions": {"valence_offset_eV": "The film's valence edge less the substrate's.", "conduction_offset_eV": "The film's conduction edge less the substrate's.", "work_of_separation_J_per_m2": "The energy to part the interface into two relaxed slabs, with the film still strained.", "shortest_distance_across_A": "The shortest distance between an atom of the substrate and one of the film.", "interface_dipole_eV": "How far joining raises the film's levels against the substrate's, from where a common vacuum level puts them.", "standard_errors": "Rough allowances for tied endings, a field in a slab, charge in r²SCAN's bands or a semimetal's gap on the k-mesh. They aren't statistical, and leave out the method's own error."}, "search": ["the learned potential PET-MAD, with D3's dispersion, relaxed 32 placings, and has a work of separation of 1.34 J/m² for this one", "OsSb₂ ends, before relaxing and in one cell of its face, in Sb₂, Os₂ at 0.5 Å, Sb₂ at 1.0 Å, Sb₂ at 2.8 Å", "Ca₃SnO(100) is made neutral by a partly filled outer plane, and ends, before relaxing and in 2 cells of its face, in Ca₂O, Ca₂Sn₂ at 2.4 Å"], "other_endings": [], "bonding": "shortest distance across 2.15 Å (O–Sb, the film's atom first); contacts within 1.17 times their covalent radii and 0.7 Å of both atoms' shortest: O–Sb 1.1 per nm² at 2.15 Å, Ca–Os 4.4 per nm² at 2.93–3.43 Å, Ca–Sb 7.7 per nm² at 3.03–3.63 Å", "structure": {"cell_A": [[6.703, 6.768, 0.0], [-6.703, 6.768, 0.0], [0.0, 0.0, 60.48]], "symbols": "Sb Sb Os Os Sb Sb Sb Sb Os Os Sb Sb Sb Sb Os Os Sb Sb Sb Sb Os Os Sb Sb Sb Sb Os Os Sb Sb Sb Sb Os Os Sb Sb Sb Sb Os Os Sb Sb Sb Sb Os Os Sb Sb Sb Sb Os Os Sb Sb Sb Sb Os Os Sb Sb Sb Sb Os Os Sb Sb Sb Sb Os Os Sb Sb Sb Sb Os Os Sb Sb Sb Sb Os Os Sb Sb Sb Sb Os Os Sb Sb Sb Sb Os Os Sb Sb Ca Ca O Ca Sn Ca Sn Ca Ca O Ca Ca O Ca Sn Ca Sn Ca Ca O Ca Ca O Ca Sn Ca Sn Ca Ca O Ca Ca O Ca Sn Ca Sn Ca Ca O Ca Ca O Ca Sn Ca Sn Ca Ca O Ca Ca O Ca Sn Ca Sn Ca Ca O Ca Ca O Ca Sn Ca Sn Ca Ca O Ca Ca O Ca Sn Ca Sn Ca Ca O Ca Ca O Ca Sn Ca Sn Ca Ca O Ca Ca O Ca Sn Ca Sn Ca Ca O", "substrate_atoms": 96, "positions_from_the_learned_potential_A": [[2.37, 3.09, 6.59], [0.98, 6.47, 6.59], [0.08, 4.12, 7.17], [-3.44, 7.51, 7.17], [4.32, 5.11, 7.34], [-0.97, 8.49, 7.34], [-4.3, 8.31, 9.42], [0.95, 4.92, 9.42], [-0.02, 2.47, 9.9], [3.37, 5.86, 9.9], [-2.4, 10.23, 10.37], [-0.95, 6.84, 10.37], [2.4, 6.74, 12.21], [0.95, 3.35, 12.21], [-0.0, 0.92, 12.72], [3.35, 4.3, 12.72], [-2.4, 8.63, 13.24], [-0.95, 12.02, 13.24], [2.4, 5.2, 15.05], [0.95, 1.82, 15.05], [-0.0, 6.15, 15.56], [-3.35, 9.53, 15.56], [-2.4, 7.1, 16.07], [-0.95, 10.48, 16.07], [2.4, 3.66, 17.88], [-5.76, 7.05, 17.88], [0.0, 4.61, 18.4], [-3.35, 8.0, 18.4], [4.3, 5.56, 18.91], [-0.95, 8.94, 18.91], [-4.3, 8.89, 20.72], [0.95, 5.51, 20.72], [-0.0, 3.07, 21.23], [3.35, 6.46, 21.23], [-2.4, 10.79, 21.75], [-0.95, 7.41, 21.75], [-4.27, 7.34, 23.58], [0.95, 3.97, 23.56], [0.03, 1.55, 24.01], [3.35, 4.93, 24.08], [-2.38, 9.24, 24.63], [5.76, 5.85, 24.61], [2.35, 5.65, 26.55], [0.99, 2.26, 26.43], [-0.04, 13.37, 26.85], [-3.28, 10.04, 26.87], [-2.4, 7.64, 27.61], [-0.89, 10.99, 27.55], [2.37, 9.86, 6.59], [-5.72, 6.47, 6.59], [0.08, 10.89, 7.17], [3.26, 7.51, 7.17], [-2.38, 5.11, 7.34], [-0.97, 1.72, 7.34], [2.4, 8.31, 9.42], [0.95, 11.69, 9.42], [-0.02, 9.24, 9.9], [-3.34, 5.86, 9.9], [-2.4, 3.46, 10.37], [5.76, 6.84, 10.37], [-4.3, 6.74, 12.21], [0.95, 10.12, 12.21], [-0.0, 7.69, 12.72], [-3.35, 4.3, 12.72], [4.3, 8.63, 13.24], [-0.95, 5.25, 13.24], [-4.3, 5.2, 15.05], [0.95, 8.58, 15.05], [-0.0, 12.92, 15.56], [3.35, 9.53, 15.56], [4.3, 7.1, 16.07], [-0.95, 3.71, 16.07], [2.4, 10.43, 17.88], [0.95, 7.05, 17.88], [0.0, 11.38, 18.4], [3.35, 8.0, 18.4], [-2.4, 5.56, 18.91], [-0.95, 2.18, 18.91], [2.4, 8.89, 20.72], [0.95, 12.28, 20.72], [0.0, 9.84, 21.23], [-3.35, 6.46, 21.23], [-2.4, 4.02, 21.75], [5.76, 7.41, 21.75], [2.4, 7.33, 23.57], [0.94, 10.7, 23.59], [0.0, 8.3, 24.07], [-3.37, 4.92, 24.05], [-2.39, 2.46, 24.51], [-0.98, 5.85, 24.58], [-4.28, 5.66, 26.6], [0.99, 9.01, 26.58], [-0.06, 6.65, 26.78], [3.41, 10.03, 26.73], [4.39, 7.71, 27.48], [-0.97, 4.22, 27.46], [-3.6, 9.62, 53.86], [-3.41, 6.06, 53.88], [-2.11, 8.14, 53.89], [-1.89, 7.91, 51.59], [1.28, 1.32, 51.75], [1.12, 4.89, 51.65], [-2.05, 4.7, 51.41], [2.96, 3.02, 49.29], [-3.75, 6.41, 49.17], [-2.08, 8.11, 49.14], [-0.39, 6.4, 49.09], [-0.38, 3.01, 49.21], [1.3, 4.7, 49.22], [-2.07, 8.09, 46.77], [1.29, 1.33, 46.77], [1.29, 4.71, 46.77], [-2.07, 4.71, 46.77], [2.96, 3.02, 44.34], [-3.74, 6.4, 44.34], [-2.07, 8.09, 44.34], [-0.39, 6.4, 44.34], [-0.39, 3.02, 44.34], [1.29, 4.71, 44.34], [-2.07, 8.09, 41.92], [1.29, 1.33, 41.92], [1.29, 4.71, 41.92], [-2.07, 4.71, 41.92], [2.96, 3.02, 39.5], [-3.74, 6.4, 39.5], [-2.07, 8.09, 39.5], [-0.39, 6.4, 39.5], [-0.39, 3.02, 39.5], [1.29, 4.71, 39.5], [-2.07, 8.09, 37.07], [1.29, 1.33, 37.07], [1.29, 4.71, 37.07], [-2.07, 4.71, 37.07], [2.97, 3.0, 34.71], [-3.73, 6.39, 34.62], [-2.07, 8.08, 34.68], [-0.4, 6.41, 34.56], [-0.43, 3.0, 34.61], [1.27, 4.72, 34.71], [-2.15, 8.18, 32.04], [-5.4, 8.07, 32.35], [1.39, 4.62, 32.27], [-2.1, 4.7, 32.14], [-0.01, 6.19, 29.74], [1.46, 2.68, 29.45], [1.56, 4.73, 30.1], [-0.25, 13.01, 53.86], [-0.06, 9.45, 53.88], [1.24, 11.52, 53.89], [1.46, 11.3, 51.59], [4.63, 4.7, 51.75], [4.47, 8.28, 51.65], [1.3, 8.09, 51.41], [6.31, 6.4, 49.29], [-0.4, 9.79, 49.17], [1.27, 11.49, 49.14], [2.96, 9.79, 49.09], [2.97, 6.39, 49.21], [4.65, 8.08, 49.22], [1.29, 11.48, 46.77], [4.64, 4.71, 46.77], [4.64, 8.09, 46.77], [1.29, 8.09, 46.77], [6.31, 6.4, 44.34], [-0.39, 9.79, 44.34], [1.29, 11.48, 44.34], [2.96, 9.79, 44.34], [2.96, 6.4, 44.34], [4.64, 8.09, 44.34], [1.29, 11.48, 41.92], [4.64, 4.71, 41.92], [4.64, 8.09, 41.92], [1.29, 8.09, 41.92], [6.31, 6.4, 39.5], [-0.39, 9.79, 39.5], [1.29, 11.48, 39.5], [2.96, 9.79, 39.5], [2.96, 6.4, 39.5], [4.64, 8.09, 39.5], [1.29, 11.48, 37.07], [4.64, 4.71, 37.07], [4.64, 8.09, 37.07], [1.29, 8.09, 37.07], [6.31, 6.42, 34.67], [-0.37, 9.77, 34.64], [1.29, 11.48, 34.64], [2.98, 9.77, 34.5], [2.97, 6.45, 34.63], [4.63, 8.1, 34.75], [1.16, 11.59, 32.12], [-2.03, 11.44, 32.44], [4.8, 7.91, 31.76], [1.26, 8.14, 32.2], [3.0, 9.65, 29.57], [3.56, 5.46, 29.61], [4.11, 7.71, 29.59]], "relaxed_positions_A": [[2.37, 3.09, 6.59], [0.98, 6.47, 6.59], [0.08, 4.12, 7.17], [-3.44, 7.51, 7.17], [4.32, 5.11, 7.34], [-0.97, 8.49, 7.34], [-4.3, 8.31, 9.42], [0.95, 4.92, 9.42], [-0.02, 2.47, 9.9], [3.37, 5.86, 9.9], [-2.4, 10.23, 10.37], [-0.95, 6.84, 10.37], [2.4, 6.74, 12.21], [0.95, 3.35, 12.21], [0.0, 0.92, 12.72], [3.35, 4.3, 12.72], [-2.4, 8.63, 13.24], [-0.95, 12.02, 13.24], [2.4, 5.2, 15.05], [0.95, 1.82, 15.05], [0.0, 6.15, 15.56], [-3.35, 9.53, 15.56], [-2.4, 7.1, 16.07], [-0.95, 10.48, 16.07], [2.4, 3.66, 17.88], [-5.76, 7.05, 17.88], [0.0, 4.61, 18.4], [-3.35, 8.0, 18.4], [4.3, 5.56, 18.91], [-0.95, 8.94, 18.91], [-4.3, 8.89, 20.72], [0.95, 5.51, 20.72], [0.0, 3.07, 21.23], [3.35, 6.46, 21.23], [-2.4, 10.79, 21.75], [-0.95, 7.41, 21.75], [-4.29, 7.33, 23.57], [0.94, 3.97, 23.56], [0.02, 1.55, 24.04], [3.33, 4.94, 24.08], [-2.38, 9.27, 24.57], [5.74, 5.87, 24.56], [2.34, 5.68, 26.53], [1.03, 2.26, 26.4], [-0.05, 13.42, 26.81], [-3.26, 10.06, 26.85], [-2.39, 7.71, 27.49], [-0.88, 11.04, 27.46], [2.37, 9.86, 6.59], [-5.72, 6.47, 6.59], [0.08, 10.89, 7.17], [3.26, 7.51, 7.17], [-2.38, 5.11, 7.34], [-0.97, 1.72, 7.34], [2.4, 8.31, 9.42], [0.95, 11.69, 9.42], [-0.02, 9.24, 9.9], [-3.34, 5.86, 9.9], [-2.4, 3.46, 10.37], [5.76, 6.84, 10.37], [-4.3, 6.74, 12.21], [0.95, 10.12, 12.21], [0.0, 7.69, 12.72], [-3.35, 4.3, 12.72], [4.3, 8.63, 13.24], [-0.95, 5.25, 13.24], [-4.3, 5.2, 15.05], [0.95, 8.58, 15.05], [0.0, 12.92, 15.56], [3.35, 9.53, 15.56], [4.3, 7.1, 16.07], [-0.95, 3.71, 16.07], [2.4, 10.43, 17.88], [0.95, 7.05, 17.88], [0.0, 11.38, 18.4], [3.35, 8.0, 18.4], [-2.4, 5.56, 18.91], [-0.95, 2.18, 18.91], [2.4, 8.89, 20.72], [0.95, 12.28, 20.72], [0.0, 9.84, 21.23], [-3.35, 6.46, 21.23], [-2.4, 4.02, 21.75], [5.76, 7.41, 21.75], [2.38, 7.33, 23.57], [0.95, 10.72, 23.58], [0.01, 8.32, 24.06], [-3.38, 4.94, 24.06], [-2.39, 2.48, 24.49], [-0.99, 5.88, 24.54], [-4.32, 5.67, 26.57], [1.01, 9.04, 26.57], [-0.09, 6.68, 26.8], [3.44, 10.07, 26.74], [4.38, 7.73, 27.43], [-0.97, 4.28, 27.36], [-3.59, 9.65, 53.75], [-3.4, 6.09, 53.77], [-2.1, 8.17, 53.79], [-1.88, 7.94, 51.49], [1.29, 1.35, 51.64], [1.13, 4.92, 51.54], [-2.04, 4.73, 51.3], [2.97, 3.05, 49.19], [-3.74, 6.44, 49.07], [-2.07, 8.14, 49.04], [-0.38, 6.43, 48.98], [-0.37, 3.04, 49.1], [1.31, 4.73, 49.11], [-2.06, 8.12, 46.66], [1.3, 1.36, 46.66], [1.3, 4.74, 46.66], [-2.06, 4.74, 46.66], [2.97, 3.05, 44.24], [-3.73, 6.43, 44.24], [-2.06, 8.12, 44.24], [-0.38, 6.43, 44.24], [-0.38, 3.05, 44.24], [1.3, 4.74, 44.24], [-2.06, 8.12, 41.81], [1.3, 1.36, 41.81], [1.3, 4.74, 41.81], [-2.06, 4.74, 41.81], [2.97, 3.05, 39.39], [-3.73, 6.43, 39.39], [-2.06, 8.12, 39.39], [-0.38, 6.43, 39.39], [-0.38, 3.05, 39.39], [1.3, 4.74, 39.39], [-2.06, 8.12, 36.97], [1.3, 1.36, 36.97], [1.3, 4.74, 36.97], [-2.06, 4.74, 36.97], [2.97, 3.03, 34.63], [-3.72, 6.41, 34.55], [-2.06, 8.11, 34.56], [-0.39, 6.43, 34.48], [-0.42, 3.04, 34.54], [1.29, 4.75, 34.61], [-2.14, 8.24, 32.03], [-5.39, 8.11, 32.32], [1.42, 4.64, 32.19], [-2.09, 4.75, 32.03], [0.07, 6.27, 29.74], [1.32, 2.67, 29.39], [1.58, 4.73, 30.02], [-0.24, 13.04, 53.75], [-0.05, 9.48, 53.77], [1.25, 11.55, 53.79], [1.47, 11.33, 51.49], [4.64, 4.73, 51.64], [4.48, 8.31, 51.54], [1.31, 8.12, 51.3], [6.32, 6.43, 49.19], [-0.39, 9.82, 49.07], [1.28, 11.52, 49.04], [2.97, 9.82, 48.98], [2.98, 6.42, 49.1], [4.66, 8.11, 49.11], [1.3, 11.51, 46.66], [4.65, 4.74, 46.66], [4.65, 8.12, 46.66], [1.3, 8.12, 46.66], [6.32, 6.43, 44.24], [-0.38, 9.82, 44.24], [1.3, 11.51, 44.24], [2.97, 9.82, 44.24], [2.97, 6.43, 44.24], [4.65, 8.12, 44.24], [1.3, 11.51, 41.81], [4.65, 4.74, 41.81], [4.65, 8.12, 41.81], [1.3, 8.12, 41.81], [6.32, 6.43, 39.39], [-0.38, 9.82, 39.39], [1.3, 11.51, 39.39], [2.97, 9.82, 39.39], [2.97, 6.43, 39.39], [4.65, 8.12, 39.39], [1.3, 11.51, 36.97], [4.65, 4.74, 36.97], [4.65, 8.12, 36.97], [1.3, 8.12, 36.97], [6.32, 6.46, 34.6], [-0.36, 9.81, 34.58], [1.31, 11.51, 34.56], [2.99, 9.81, 34.42], [2.97, 6.49, 34.55], [4.64, 8.13, 34.62], [1.16, 11.63, 32.07], [-2.03, 11.49, 32.44], [4.8, 7.92, 31.71], [1.24, 8.2, 32.16], [2.86, 9.57, 29.58], [3.61, 5.44, 29.52], [4.07, 7.71, 29.56]], "largest_force_eV_per_A": 0.014}, "notes_on_the_results": {"warnings": ["Alone, the slab of OsSb₂ has states deep in its gap, as a face that isn't fully reconstructed does. Its bare levels, the dipole and the work may therefore be far from a real surface's, and so may the line-up where the crystals hardly bond.", "The slab of Ca₃SnO carries a field, by which its levels are put 0.16 eV higher at the interface than in its middle. The values are less sure for that.", "Ca₃SnO's bare levels, and so the dipole, are those of its partly filled plane, and may be far from a real surface's. So may the line-up, where the crystals hardly bond.", "r²SCAN all but closes Ca₃SnO's gap, so its edges are less sure.", "In r²SCAN's narrower gaps the two crystals' bands overlap, so charge that passes between them may make the offsets too small.", "The joined cell has rearranged, moving an atom of Ca in Ca₃SnO by 1.8 Å, and another search could end elsewhere.", "The crystals have begun to react or mix, and the values include that. These atoms have lost at least half of their shortest bonds to their own crystal, and are bonded to the other: 1 Ca of Ca₃SnO (from O to Sb)."]}, "run_times": ["structure search with the learned potential PET-MAD and D3 (196 atoms): 690 s on 16 vCPUs (AMD EPYC).", "r²SCAN+rVV10 potentials and edges of a bulk crystal in our DFT code, 2 runs (5 to 6 atoms): 4 s each on 16 vCPUs (AMD EPYC).", "HSE06 band edges of a bulk crystal in our DFT code, 2 runs (5 to 6 atoms): 8 to 11 s each on 16 vCPUs (AMD EPYC).", "r²SCAN+rVV10 relaxation of a slab in our DFT code, 3 runs (96 to 196 atoms): 90 to 2,049 s each on 16 vCPUs (AMD EPYC, Intel Xeon).", "r²SCAN+rVV10 single point of a slab in our DFT code, 3 runs (96 to 196 atoms): 61 to 400 s each on 16 vCPUs (AMD EPYC, Intel Xeon)."]}